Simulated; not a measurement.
{"formula": "Tc2O3F3", "space_group": "R-3", "property": "plasma frequency and Fermi velocity", "method": {"name": "r²SCAN", "program": "The DFT code and BoltzTraP2 26.3.1", "known_error": "In our tests on 28 metals, its plasma frequencies missed the measured ones by 13% in the median and were mostly too high, most of all in the magnets Fe and FeSn, at 1.7 and 2.6 times the measured."}, "notes": ["BoltzTraP2 interpolated the bands from 586 irreducible k-points. The sums over the Fermi surface are at 300 K, without spin–orbit coupling. The plasma frequency is Drude's, unscreened. All electrons are taken to have one mean free path λ, which isn't calculated. Correlations that make electrons heavier are left out.", "These are the figures of the magnetic order that is given, and can change much with that order.", "The remaining notes are on the crystal's structure and ground state.", "Without a U, r²SCAN can turn an insulating oxide or halide with moments into a metal.", "r²SCAN can give a metal moments that are too large, or that the real one lacks, and can choose the wrong order."], "structure": {"cell": {"a": 10.752, "c": 13.067}, "sites": [["Tc", "6c", 0, 0, 0.2347], ["Tc", "18f", 0.0012, 0.4961, 0.2371], ["O", "18f", 0.0206, 0.7594, 0.4796], ["O", "18f", 0.0509, 0.8864, 0.1692], ["F", "18f", 0.0273, 0.7696, 0.9748], ["F", "18f", 0.043, 0.88, 0.6635]], "relaxed_in": "r²SCAN", "starting_structure": "a guess, made by putting other elements into another crystal's structure, and relaxing or resizing it with learned potentials"}, "values": {"plasma_frequency_eV": 2.18, "rms_fermi_velocity_1e5_m_per_s": 2.73, "resistivity_times_mean_free_path_1e-16_ohm_m2": 31.3, "lowest_plasma_frequency_eV": 0.71, "highest_plasma_frequency_eV": 2.62, "resistivity_times_mean_free_path_along_best_axis_1e-16_ohm_m2": 21.7, "resistivity_times_mean_free_path_along_worst_axis_1e-16_ohm_m2": 271}, "ground_state": {"method": "r²SCAN", "program": "dft", "energy_above_hull_meV_per_atom": 0, "magnetic_order": "antiferromagnetic"}, "notes_on_the_results": {"notes": ["The plasma frequency is 2.62 eV in the ab plane and 0.71 along c, with a root mean square of 2.18. On their own k-mesh, these sums have 0.33 states per eV and atom at the Fermi level.", "The resistivity times λ is 21.7 × 10⁻¹⁶ Ω m² in the ab plane and 271 along c, with a harmonic mean of 31.3.", "The remaining notes are on the crystal's structure and ground state.", "The ground state's Fermi level lies about 0.4 eV below a gap of about 0.5 eV, with 4 holes between them for every 32 atoms."]}, "run_times": {"this_property": ["r²SCAN single point with band energies, 7 runs (32 atoms, 250 k-points, spin-polarised): from 56 s (bands at 78 k-points) to 10 min (bands at 586 k-points) on 16 vCPUs, summing to 40 min.", "BoltzTraP2, band interpolation and Boltzmann transport, 4 runs (32 atoms, 12 bands): from 3 s (78 irreducible k-points) to 4 s (232 irreducible k-points) on 4 vCPUs, summing to 14 s.", "Together these used 11 vCPU-hours."]}}